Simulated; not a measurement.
{"material": "amorphous Al₄₈Si₄₀La₁₂ oxide", "family": "silicate, aluminate and oxynitride glasses", "design": {"Al": 48, "Mg": 0, "Sr": 0, "La": 12, "Y": 0, "Sc": 0, "Ta": 0, "Ti": 0, "nitrogen": 0}, "nominal_atomic_percent": {"Al": 17.78, "Si": 14.81, "La": 4.44, "O": 62.96}, "method": "One small cell of this glass, which a learned potential quenched from the melt. r²SCAN in the DFT code relaxed the atoms without spin, in a cell whose volume the potential had set, and HSE06 was run on the result. A gap lies between a cell's highest filled and lowest empty levels at Γ, so tail and defect states count. The formation energy is from the elements' crystals and O₂ and N₂ molecules, with no correction. The quench is many orders of magnitude faster than any real melt's, and the glass has no hydrogen or pores, so a deposited film may be denser or lighter. This composition may crystallise or unmix when it is really melted.", "check_against_measurements": "None of these values has been checked against measurements.", "atoms_in_the_cell": {"Al": 14, "La": 4, "O": 51, "Si": 12}, "shows_crystalline_order": false, "formation_energy_ev_per_atom": -3.128, "r2scan_gap_ev": 4.169, "hse06_gap_ev": 5.75, "relaxation": {"converged": true, "steps": 5, "energy_change_ev": -0.071, "largest_force_left_ev_per_angstrom": 0.04}, "structure_from_the_learned_potential": {"cubic_cell_side_angstrom": 10.344, "positions_angstrom": {"Al": [[1.771, 4.765, 9.768], [8.857, 8.735, 9.076], [4.431, 9.554, 6.618], [2.768, 7.492, 5.295], [9.594, 5.759, 8.541], [7.978, 1.098, 7.951], [5.57, 4.957, 6.249], [6.67, 6.606, 8.124], [7.626, 1.011, 0.512], [4.895, 0.701, 9.524], [2.96, 3.585, 7.206], [5.388, 1.742, 6.268], [7.45, 7.005, 2.307], [2.604, 6.622, 1.683]], "La": [[1.055, 3.36, 2.875], [1.868, 8.419, 9.087], [8.575, 2.854, 5.562], [5.196, 3.915, 9.99]], "O": [[7.905, 10.249, 9.307], [2.902, 3.809, 3.933], [8.452, 8.277, 5.683], [6.589, 4.336, 4.813], [7.373, 5.216, 2.296], [1.593, 0.263, 9.528], [0.337, 9.688, 5.169], [10.266, 4.504, 4.516], [6.772, 7.474, 3.836], [5.554, 7.622, 8.919], [3.253, 8.893, 4.28], [3.158, 8.374, 6.883], [6.043, 4.958, 8.094], [4.016, 0.654, 5.541], [6.449, 7.697, 1.038], [9.593, 5.247, 6.87], [6.594, 6.559, 6.348], [9.937, 8.756, 0.045], [4.886, 5.167, 2.93], [9.134, 7.429, 2.155], [8.69, 0.423, 6.487], [0.893, 6.144, 9.089], [2.749, 6.46, 3.437], [1.174, 6.785, 5.606], [8.308, 7.033, 8.723], [9.256, 4.456, 9.658], [1.417, 7.829, 1.385], [4.103, 5.861, 5.444], [6.426, 1.574, 4.684], [3.62, 1.923, 9.93], [6.237, 1.767, 10.033], [4.642, 9.54, 0.008], [9.309, 2.224, 8.253], [10.018, 8.895, 7.714], [6.034, 2.942, 2.512], [9.996, 1.672, 3.963], [2.086, 4.999, 1.131], [4.573, 0.681, 3.002], [5.898, 8.978, 5.908], [2.3, 2.043, 7.661], [0.023, 9.773, 2.508], [2.019, 0.789, 3.635], [6.883, 2.187, 7.154], [4.573, 3.374, 6.476], [3.203, 4.405, 8.815], [4.955, 0.476, 7.772], [7.107, 0.622, 2.127], [9.03, 2.08, 0.531], [1.689, 4.381, 6.427], [3.869, 7.067, 0.525], [1.05, 2.954, 9.853]], "Si": [[10.255, 8.411, 1.601], [6.901, 7.867, 5.362], [3.471, 0.126, 4.074], [5.178, 7.999, 0.117], [9.662, 2.909, 9.654], [2.141, 1.711, 9.206], [6.061, 1.377, 3.104], [0.452, 0.259, 3.824], [6.316, 4.422, 3.189], [9.487, 9.377, 6.236], [0.538, 5.313, 5.828], [3.65, 5.213, 3.987]]}}, "structure_relaxed_by_dft": {"cubic_cell_side_angstrom": 10.344, "positions_angstrom": {"Al": [[1.766, 4.779, 9.743], [8.861, 8.746, 9.082], [4.459, 9.551, 6.643], [2.768, 7.514, 5.329], [9.583, 5.773, 8.534], [7.968, 1.083, 7.93], [5.58, 4.949, 6.248], [6.66, 6.616, 8.123], [7.624, 1.02, 0.512], [4.887, 0.706, 9.54], [2.958, 3.577, 7.185], [5.403, 1.739, 6.249], [7.439, 7.017, 2.318], [2.594, 6.618, 1.677]], "La": [[1.066, 3.388, 2.89], [1.889, 8.443, 9.095], [8.601, 2.853, 5.557], [5.171, 3.93, 9.994]], "O": [[7.89, 10.25, 9.303], [2.918, 3.798, 3.958], [8.471, 8.238, 5.684], [6.595, 4.334, 4.813], [7.362, 5.222, 2.295], [1.611, 0.278, 9.538], [0.332, 9.691, 5.181], [10.289, 4.526, 4.511], [6.745, 7.474, 3.843], [5.533, 7.617, 8.919], [3.268, 8.875, 4.277], [3.171, 8.386, 6.912], [6.056, 4.952, 8.1], [4.036, 0.633, 5.542], [6.435, 7.698, 1.039], [9.569, 5.265, 6.855], [6.587, 6.558, 6.352], [9.924, 8.791, 0.063], [4.882, 5.167, 2.937], [9.123, 7.438, 2.165], [8.653, 0.385, 6.47], [0.887, 6.149, 9.061], [2.716, 6.432, 3.43], [1.188, 6.794, 5.639], [8.293, 7.049, 8.735], [9.244, 4.448, 9.631], [1.401, 7.821, 1.378], [4.097, 5.852, 5.446], [6.438, 1.551, 4.678], [3.618, 1.939, 9.935], [6.23, 1.782, 10.037], [4.616, 9.538, 0.001], [9.31, 2.207, 8.22], [10.019, 8.894, 7.72], [6.065, 2.935, 2.521], [10.003, 1.67, 3.955], [2.094, 4.989, 1.107], [4.58, 0.669, 3.0], [5.929, 8.992, 5.933], [2.322, 2.025, 7.644], [0.026, 9.765, 2.528], [2.028, 0.775, 3.657], [6.898, 2.196, 7.127], [4.579, 3.371, 6.473], [3.209, 4.407, 8.804], [4.979, 0.476, 7.791], [7.104, 0.605, 2.117], [9.042, 2.069, 0.507], [1.648, 4.376, 6.478], [3.85, 7.079, 0.519], [1.047, 2.975, 9.796]], "Si": [[10.248, 8.411, 1.61], [6.911, 7.864, 5.363], [3.489, 0.109, 4.077], [5.163, 8.004, 0.113], [9.66, 2.902, 9.62], [2.15, 1.719, 9.19], [6.07, 1.365, 3.104], [0.458, 0.255, 3.837], [6.311, 4.423, 3.193], [9.484, 9.359, 6.238], [0.532, 5.331, 5.842], [3.643, 5.219, 3.987]]}}, "run_times": ["a learned potential's quench at 7 K/ps in LAMMPS, 4 melts to a run, 4 runs (397 to 402 atoms): 2,901 to 3,005 s each on 4 vCPUs (Intel Xeon).", "a learned potential's quench of 6 small cells in LAMMPS (81 atoms): 222 s on 4 vCPUs (AMD EPYC).", "r²SCAN relaxation, 6 runs (81 atoms): 28 to 58 s each on 16 vCPUs (Intel Xeon).", "r²SCAN single point, 6 runs (81 atoms): 9 to 14 s each on 16 vCPUs (Intel Xeon).", "HSE06 single point, 6 runs (81 atoms): 19 to 37 s each on 16 vCPUs (Intel Xeon)."]}